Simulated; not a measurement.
{"material": "P6₃/mmc MnBi(10-10) on Immm K₂PtS₂(001)", "family": "metals on semiconductors and insulators", "design": {"substrate": "K2PtS2", "film": "MnBi", "fit": 1}, "method": "One abrupt interface between two stoichiometric slabs in vacuum, at 0 K, with the film strained to the substrate. Indices are on the axes of each space group's standard setting. Each crystal was relaxed beforehand in r²SCAN+rVV10 in VASP. The learned potential PET-MAD ranked its faces and endings, and with D3 chose the arrangement, and but for magnetic metals and some other magnets set the film's thinning and inner displacements and each slab's far face, which DFT holds as they are. r²SCAN+rVV10 in our DFT code (PAW, 480 eV, dipole correction) relaxed up to 6 Å on each side of the interface, and the same atoms of each slab alone, for up to three pairs of endings. The values are those of the pair with the highest work of separation less the cost of its two cuts, which is the potential's less what the bare slabs gain in DFT. Band edges are those of the unstrained bulk crystals in HSE06, plus any spin–orbit shift from r²SCAN in VASP, lined up by the atoms' potentials in each slab's middle, and followed to the interface along any field there.", "check_against_measurements": {"summary": "The barriers were compared with published measurements on 249 pairs, whatever face was measured and with a pair's two barriers related by its measured gap, and were 0.45 eV off for electrons and 0.53 for holes (root mean square), with the largest misses on wide gaps. Their differences between two substrates under one metal beat predicting none, though for electrons only narrowly without the gaps of over 5 eV, but those between two metals on one substrate didn't: they were 0.44 eV off against 0.38, though 70% of those measured at 0.2 eV or more had the right sign. The works were compared with those of 62 pairs, mostly from liquid drops on ceramics or glass and then raised by 28% (the median by which the solid metals' calculated surface energies exceed their liquids' measured surface tensions), and were 0.76 J/m² too high on average, most of all on nitrides, SiC and diamond, and their differences were worse than predicting none (1.04 against 0.54 J/m²). The dipole is unchecked. Where two metals' barriers were calculated to differ by 0.65 eV or more, the measured difference was typically a third of that, so a ranking of metals is the calculation's, and may not hold in real contacts. The 25 electron barriers that were calculated at 0.6 eV or less, with 1.5 eV or more for holes, were 0.5 eV too low on average. About a fifth of the library was added after this comparison: most of its magnets, ordered alloys and semimetals, every crystal of over 24 atoms, and those with Pr, Nd or a noble gas. Eleven electron barriers with those metals, seven of them Cr's, were then 0.77 eV off, or 0.43 without Cr on BN, which was 2.2 eV too low. Three more were stopped unfinished.", "properties": {"electron barrier": {"bar": "missed, with an error in a change of substrate of 0.63 eV, against a bar of 0.40 and 1.31 for predicting no change", "least_change_taken_as_resolved": "0.65 eV"}, "hole barrier": {"bar": "missed, with an error in a change of substrate of 0.80 eV, against a bar of 0.40 and 1.71 for predicting no change", "least_change_taken_as_resolved": "0.8 eV"}}, "failed": {"a barrier's change between two metals on one substrate": "an error of 0.44 eV, against a bar of 0.40 and 0.38 for predicting no change", "work of separation": "an error in a change of 1.04 J/m², against a bar of 0.45 and 0.54 for predicting no change"}}, "known_limit": "Against measurements of liquid metals on crystals with a gap, this method's works of separation did worse than predicting no change. They are those of ideal, clean faces, and can be many times the measured ones, above all on diamond, SiC and nitrides. Our DFT code often warns that a k-mesh, which is shifted off Γ, lacks the crystal's symmetry. For 107 bulk crystals with that warning, the HSE06 gaps were within 0.1 eV of VASP's. Its effect on the slabs is untested.", "warnings": ["r²SCAN often makes a magnetic metal's moments too large, as it may MnBi's.", "Nothing tests how far the two crystals would react in time, or whether this interface could be grown. Other faces, endings or oxygen contents can give very different values."], "caution": "Some of these results are doubtful; see the notes after them.", "substrate": {"formula": "K2PtS2", "space_group": "Immm", "lattice_lengths_A": [3.61, 7.057, 9.307], "face": "(001)", "cells_in_the_ending": 1, "outer_planes_before_relaxing": "K, PtS₂ at 1.8 Å", "on_the_relaxed_bare_face": "each element's outermost atom lies at a depth of 0.0 Å for K, 1.5 Å for Pt and 1.5 Å for S", "hse06_gap_eV": 2.4, "r2scan_rvv10_gap_without_spin_orbit_coupling_eV": 1.49, "spin_orbit_coupling_included": true, "bare_ionisation_energy_eV": 2.68, "bare_electron_affinity_eV": 0.27}, "film": {"formula": "MnBi", "space_group": "P6_3/mmc", "lattice_lengths_A": [4.28, 4.28, 5.998], "face": "(10-10)", "cells_in_the_ending": 1, "outer_planes_before_relaxing": "Bi, Mn₂ at 1.2 Å, Bi at 2.5 Å", "on_the_relaxed_bare_face": "each element's outermost atom lies at a depth of 0.0 Å for Bi and 1.3 Å for Mn", "note": "The lattice lengths are the unstrained crystal's, and the bare levels the strained film's.", "bare_work_function_eV": 4.41}, "fit": "3 cells of MnBi(10-10) on 3 of K₂PtS₂(001), with [1-21-3] along [010], in 76.4 Å² and 123 atoms; the film is strained by +3.6% and −4.2% in the plane and +0.3% along its normal", "values": {"electron_barrier_eV": 1.86, "hole_barrier_eV": 0.55, "work_of_separation_J_per_m2": 0.4, "shortest_distance_across_A": 3.52, "interface_dipole_eV": 2.28}, "standard_errors": {}, "definitions": {"electron_barrier_eV": "The substrate's conduction edge less the Fermi level.", "hole_barrier_eV": "The Fermi level less the substrate's valence edge.", "work_of_separation_J_per_m2": "The energy to part the interface into two relaxed slabs, with the film still strained.", "shortest_distance_across_A": "The shortest distance between an atom of the substrate and one of the film.", "interface_dipole_eV": "How far joining raises the film's levels against the substrate's, from where a common vacuum level puts them."}, "search": ["the learned potential PET-MAD, with D3's dispersion, relaxed 32 placings, and has a work of separation of 0.50 J/m² for this one", "K₂PtS₂ ends, before relaxing and in one cell of its face, in K, PtS₂ at 1.8 Å", "MnBi ends, before relaxing and in one cell of its face, in Bi, Mn₂ at 1.2 Å, Bi at 2.5 Å", "the potential has no spin, and was given Ti in place of Mn", "in the search, magnetic MnBi kept its bulk's structure throughout"], "other_endings": [], "bonding": "shortest distance across 3.52 Å (Bi–K, the film's atom first); contacts within 1.17 times their covalent radii and 0.7 Å of both atoms' shortest: Bi–K 5.2 per nm² at 3.52–3.55 Å", "magnetism": ["bulk MnBi is ferromagnetic, with 4.0 µB on Mn and 3.9 µB for each formula unit, which came lowest from 6 collinear starts in VASP's r²SCAN before it was relaxed, by 113 meV for each magnetic atom; longer and non-collinear orders weren't tried, and the real crystal's may differ", "in our DFT code's spheres, which differ from VASP's, its magnetic atoms nearest the interface have 4.1 to 4.2 µB on Mn, against 4.1 µB on Mn at the bare face; inside the slab they have 4.0 µB on Mn", "with spins started as in the bulk, the joined cell has 93.4 µB, and its parts 93.5"], "moments_of_the_structures_atoms_bohr_magnetons": [-0.0, -0.0, -0.0, -0.0, -0.0, 0.0, 0.0, -0.0, -0.0, -0.0, -0.0, -0.0, -0.0, -0.0, -0.0, -0.0, -0.0, -0.0, -0.0, -0.0, -0.0, -0.06, -0.04, -0.02, -0.0, -0.0, -0.0, -0.0, -0.0, -0.0, 0.0, -0.0, -0.0, -0.0, -0.0, -0.0, -0.0, -0.0, -0.0, -0.0, -0.0, -0.0, -0.0, -0.0, -0.0, -0.0, -0.06, -0.03, -0.03, -0.0, -0.0, -0.0, -0.0, -0.0, -0.0, -0.0, -0.0, -0.0, -0.0, -0.0, -0.0, -0.0, -0.0, -0.0, -0.0, -0.0, -0.0, -0.0, -0.0, -0.0, -0.0, -0.07, -0.02, -0.04, -0.0, -0.22, 4.15, 4.15, -0.16, -0.16, 4.0, 4.0, -0.15, -0.15, 4.01, 4.01, -0.15, -0.17, 4.15, 4.13, -0.16, -0.22, 4.15, 4.15, -0.16, -0.16, 4.01, 4.01, -0.15, -0.15, 4.01, 4.02, -0.14, -0.16, 4.13, 4.14, -0.16, -0.22, 4.15, 4.15, -0.16, -0.16, 4.0, 4.0, -0.16, -0.15, 4.02, 4.01, -0.14, -0.16, 4.16, 4.15, -0.2], "structure": {"cell_A": [[0.0, 7.057, 0.0], [-10.83, 0.0, 0.0], [0.0, 0.0, 51.84]], "symbols": "K Pt S S K K Pt S S K K Pt S S K K Pt S S K K Pt S S K K Pt S S K K Pt S S K K Pt S S K K Pt S S K K Pt S S K K Pt S S K K Pt S S K K Pt S S K K Pt S S K K Pt S S K Bi Mn Mn Bi Bi Mn Mn Bi Bi Mn Mn Bi Bi Mn Mn Bi Bi Mn Mn Bi Bi Mn Mn Bi Bi Mn Mn Bi Bi Mn Mn Bi Bi Mn Mn Bi Bi Mn Mn Bi Bi Mn Mn Bi Bi Mn Mn Bi", "substrate_atoms": 75, "positions_from_the_learned_potential_A": [[-5.41, 3.53, 6.81], [-5.42, 0.0, 8.33], [-3.61, 1.53, 8.33], [-3.61, 5.53, 8.34], [-5.42, 3.53, 10.22], [-3.61, 0.0, 11.22], [-3.61, 3.53, 13.04], [-5.42, 5.06, 13.04], [-5.42, 1.99, 13.04], [-3.61, 0.0, 14.83], [-5.42, 3.53, 15.9], [-5.42, 0.0, 17.69], [-3.61, 1.54, 17.69], [-3.61, 5.52, 17.69], [-5.42, 3.53, 19.48], [-3.61, 0.0, 20.56], [-3.61, 3.53, 22.35], [-5.42, 5.06, 22.35], [-5.42, 1.99, 22.35], [-3.61, 7.05, 24.18], [-5.4, 3.52, 25.23], [-5.39, 7.04, 27.02], [-7.19, 1.51, 27.0], [-7.2, 5.53, 27.01], [-5.35, 3.68, 28.75], [-1.8, 3.53, 6.81], [-1.81, 0.0, 8.33], [-0.0, 1.53, 8.33], [-0.0, 5.53, 8.34], [-1.81, 3.53, 10.22], [-10.83, 0.0, 11.22], [-0.0, 3.53, 13.04], [-1.81, 5.06, 13.04], [-1.81, 1.99, 13.04], [-0.0, 0.0, 14.83], [-1.81, 3.53, 15.9], [-1.81, 0.0, 17.69], [-0.0, 1.54, 17.69], [-0.0, 5.52, 17.69], [-1.81, 3.53, 19.48], [-0.0, 0.0, 20.56], [-0.0, 3.53, 22.35], [-1.81, 5.06, 22.35], [-1.81, 1.99, 22.35], [-10.83, 7.05, 24.18], [-1.79, 3.53, 25.23], [-1.79, 7.05, 27.02], [-3.61, 1.52, 27.01], [-3.58, 5.52, 27.02], [-1.84, 3.36, 28.76], [-9.02, 3.53, 6.81], [-9.03, 0.0, 8.33], [-7.22, 1.53, 8.33], [-7.22, 5.53, 8.34], [-9.03, 3.53, 10.22], [-7.22, 0.0, 11.22], [-7.22, 3.53, 13.04], [-9.03, 5.06, 13.04], [-9.03, 1.99, 13.04], [-7.22, 0.0, 14.83], [-9.03, 3.53, 15.9], [-9.03, 0.0, 17.69], [-7.22, 1.54, 17.69], [-7.22, 5.52, 17.69], [-9.03, 3.53, 19.48], [-7.22, 0.0, 20.56], [-7.22, 3.53, 22.35], [-9.03, 5.06, 22.35], [-9.03, 1.99, 22.35], [-7.22, 7.05, 24.17], [-9.0, 3.53, 25.21], [-9.01, 7.05, 27.02], [-10.82, 1.52, 27.0], [-10.83, 5.53, 27.01], [-9.0, 3.51, 28.59], [-7.18, 5.82, 45.03], [-9.88, 5.82, 43.79], [-8.08, 1.12, 43.79], [-8.98, 3.47, 42.55], [-8.98, 7.0, 41.31], [-0.86, 7.0, 40.07], [-9.88, 2.29, 40.07], [-7.18, 2.29, 38.83], [-7.18, 5.82, 37.59], [-9.88, 5.82, 36.35], [-8.08, 1.12, 36.35], [-8.98, 3.47, 35.11], [-8.98, 7.0, 33.87], [-8.08, 4.64, 32.63], [-6.27, 7.0, 32.63], [-7.18, 2.29, 31.39], [-10.79, 1.12, 45.03], [-2.66, 1.12, 43.79], [-0.86, 3.47, 43.79], [-1.76, 5.82, 42.55], [-1.76, 2.29, 41.31], [-4.47, 2.29, 40.07], [-2.66, 4.64, 40.07], [-10.79, 4.64, 38.83], [-10.79, 1.12, 37.59], [-2.66, 1.12, 36.35], [-0.86, 3.47, 36.35], [-1.76, 5.82, 35.11], [-1.76, 2.29, 33.87], [-0.86, 7.0, 32.63], [-9.88, 2.29, 32.63], [-10.79, 4.64, 31.39], [-3.57, 3.47, 45.03], [-6.27, 3.47, 43.79], [-4.47, 5.82, 43.79], [-5.37, 1.12, 42.55], [-5.37, 4.64, 41.31], [-8.08, 4.64, 40.07], [-6.27, 7.0, 40.07], [-3.57, 7.0, 38.83], [-3.57, 3.47, 37.59], [-6.27, 3.47, 36.35], [-4.47, 5.82, 36.35], [-5.37, 1.12, 35.11], [-5.37, 4.64, 33.87], [-4.47, 2.29, 32.63], [-2.66, 4.64, 32.63], [-3.57, 7.0, 31.39]], "relaxed_positions_A": [[-5.41, 3.53, 6.81], [-5.42, 0.0, 8.33], [-3.61, 1.53, 8.33], [-3.61, 5.53, 8.34], [-5.42, 3.53, 10.22], [-3.61, 0.0, 11.22], [-3.61, 3.53, 13.04], [-5.42, 5.06, 13.04], [-5.42, 1.99, 13.04], [-3.61, 0.0, 14.83], [-5.42, 3.53, 15.9], [-5.42, 0.0, 17.69], [-3.61, 1.54, 17.69], [-3.61, 5.52, 17.69], [-5.42, 3.53, 19.48], [-3.61, 0.0, 20.56], [-3.61, 3.53, 22.35], [-5.42, 5.06, 22.35], [-5.42, 1.99, 22.35], [-3.61, 7.06, 24.16], [-5.4, 3.53, 25.2], [-5.4, 7.04, 27.03], [-7.19, 1.5, 27.01], [-7.21, 5.52, 27.0], [-5.36, 3.68, 28.76], [-1.8, 3.53, 6.81], [-1.81, 0.0, 8.33], [-0.0, 1.53, 8.33], [-0.0, 5.53, 8.34], [-1.81, 3.53, 10.22], [-10.83, 0.0, 11.22], [0.0, 3.53, 13.04], [-1.81, 5.06, 13.04], [-1.81, 1.99, 13.04], [0.0, 0.0, 14.83], [-1.81, 3.53, 15.9], [-1.81, 0.0, 17.69], [0.0, 1.54, 17.69], [0.0, 5.52, 17.69], [-1.81, 3.53, 19.48], [0.0, 0.0, 20.56], [0.0, 3.53, 22.35], [-1.81, 5.06, 22.35], [-1.81, 1.99, 22.35], [-10.83, 7.06, 24.16], [-1.79, 3.53, 25.2], [-1.79, 7.06, 27.03], [-3.61, 1.52, 27.02], [-3.58, 5.53, 27.02], [-1.82, 3.37, 28.76], [-9.02, 3.53, 6.81], [-9.03, 0.0, 8.33], [-7.22, 1.53, 8.33], [-7.22, 5.53, 8.34], [-9.03, 3.53, 10.22], [-7.22, 0.0, 11.22], [-7.22, 3.53, 13.04], [-9.03, 5.06, 13.04], [-9.03, 1.99, 13.04], [-7.22, 0.0, 14.83], [-9.03, 3.53, 15.9], [-9.03, 0.0, 17.69], [-7.22, 1.54, 17.69], [-7.22, 5.52, 17.69], [-9.03, 3.53, 19.48], [-7.22, 0.0, 20.56], [-7.22, 3.53, 22.35], [-9.03, 5.06, 22.35], [-9.03, 1.99, 22.35], [-7.22, 7.05, 24.15], [-9.01, 3.53, 25.18], [-9.01, 7.05, 27.02], [-10.81, 1.52, 26.99], [-10.82, 5.55, 27.02], [-9.0, 3.51, 28.62], [-7.18, 5.82, 45.05], [-9.88, 5.82, 43.81], [-8.08, 1.12, 43.81], [-8.98, 3.47, 42.57], [-8.98, 7.0, 41.33], [-0.86, 7.0, 40.09], [-9.88, 2.29, 40.09], [-7.18, 2.29, 38.85], [-7.18, 5.82, 37.61], [-9.89, 5.83, 36.35], [-8.07, 1.1, 36.35], [-8.98, 3.47, 35.18], [-8.98, 7.0, 33.81], [-8.09, 4.58, 32.68], [-6.21, 7.02, 32.65], [-7.2, 2.23, 31.4], [-10.79, 1.12, 45.05], [-2.66, 1.12, 43.81], [-0.86, 3.47, 43.81], [-1.76, 5.82, 42.57], [-1.76, 2.29, 41.33], [-4.47, 2.29, 40.09], [-2.66, 4.64, 40.09], [-10.79, 4.64, 38.85], [-10.79, 1.12, 37.61], [-2.67, 1.13, 36.35], [-0.86, 3.46, 36.35], [-1.76, 5.83, 35.17], [-1.78, 2.31, 33.8], [-0.92, 6.98, 32.65], [-9.86, 2.35, 32.68], [-10.77, 4.7, 31.42], [-3.57, 3.47, 45.05], [-6.27, 3.47, 43.81], [-4.47, 5.82, 43.81], [-5.37, 1.12, 42.57], [-5.37, 4.64, 41.33], [-8.08, 4.64, 40.09], [-6.27, 7.0, 40.09], [-3.57, 7.0, 38.85], [-3.57, 3.47, 37.61], [-6.27, 3.48, 36.35], [-4.47, 5.81, 36.35], [-5.37, 1.11, 35.16], [-5.35, 4.63, 33.8], [-4.49, 2.2, 32.65], [-2.64, 4.73, 32.65], [-3.56, 7.0, 31.23]], "largest_force_eV_per_A": 0.05}, "notes_on_the_results": {"warnings": ["The slab of K₂PtS₂ carries a field, by which its levels are put 0.16 eV higher at the interface than in its middle. The values are less sure for that."]}, "run_times": ["structure search with the learned potential PET-MAD and D3 (123 atoms): 101 s on 16 vCPUs (AMD EPYC).", "r²SCAN+rVV10 potentials and edges of a bulk crystal in our DFT code (5 atoms): 10 s on 16 vCPUs (Intel Xeon).", "HSE06 band edges of a bulk crystal in our DFT code (5 atoms): 16 s on 16 vCPUs (Intel Xeon).", "r²SCAN+rVV10 relaxation of a slab in our DFT code, 3 runs (48 to 123 atoms): 49 to 1,357 s each on 16 vCPUs (Intel Xeon).", "r²SCAN+rVV10 single point of a slab in our DFT code (123 atoms): 384 s on 60 vCPUs (AMD EPYC).", "r²SCAN+rVV10 single point of a slab in our DFT code, 2 runs (48 to 75 atoms): 104 to 131 s each on 16 vCPUs (Intel Xeon)."]}